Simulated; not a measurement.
{"title": "Ordered monolayers of R–SH (R = 1H,1H,2H,2H-perfluorodecyl) on bare β-Ga₂O₃(010)", "method": "Plane-wave PAW DFT in VASP 6.6.1, at 0 K with no vibrations. rev-vdW-DF2 relaxed the structures, and r²SCAN+rVV10, optB88-vdW and BEEF-vdW are single points on those. The three vdW-DFs use VASP's recommended PAW datasets at 500 eV, and r²SCAN+rVV10 harder ones at 600 eV. The single points have real-space projectors, a dipole correction and on a metal a finer mesh of k-points than the relaxations. Smearing is Gaussian, of 0.15 eV on a metal and otherwise 0.03, and energies are extrapolated to none. At each density, rigid molecules with extended chains were packed from random starts, the learned potential PET-MAD-S with D3 relaxed and varied the best of those, and DFT relaxed the lowest few. The free molecule is the lowest of up to four conformers, with its chain extended. A second search on the potential began from the lowest arrangements of the heads and their protons that it had found with ethyl tails.", "known_errors": "This kind of calculation missed our marks against measured monolayers, each of which was compared at its measured density, or else at the one with the lowest energy per molecule. For 33 layers the change of work function was off by 0.5 to 0.6 eV (69 to 87%, by the functional), mostly too negative, which is about as poor as guessing one value. Only 8 of those were measured from a clean face, and there rev-vdW-DF2 was off by 0.4 eV (56%). The tilts of 22 were off by 23° (109%), mostly too large. The thicknesses of 13 were off by 18%, and the densities of 18 by 19%, both mostly too small. The energies are unchecked. A second, harder search of 55 random layers found a packing over 0.1 eV lower for 3 of them, by up to 0.3 eV (16%). It moved their changes of work function, which depend strongly on the packing, by about 0.14 eV (12%) on average, and by up to 1.6 eV. Finer k-points moved 16 layers' energies by at most 0.02 eV (0.3% on average). The layer is a perfect crystal with at most three molecules in its cell, on a flat face. So small a cell can space the heads unevenly, which overstates a layer's crowding. A real layer has disordered chains, domains and pinholes, and may rebuild the face, as thiolates do on Cu, Ag and Au by binding adatoms. The search started from the stated form of the head, with acidic protons free to move, so another form may be lower. No barrier to forming the layer, or to its falling apart, was calculated. The energies leave out the entropy that a gas loses on binding, and any solvent, so they don't by themselves say which density forms. ", "face": {"name": "bare β-Ga₂O₃(010)", "made": "The slab was cut from the bulk crystal, with 6 planes, of which the lowest 2 are held. Its back is bare and relaxed. It keeps the lattice constants of r²SCAN+rVV10, and was relaxed again in each layer's own cell.", "known_error": "The values are for the face as it was prepared, unless a doubt says otherwise. "}, "molecule": {"formula": "C₁₀H₅F₁₇S", "smiles": "SCCC(F)(F)C(F)(F)C(F)(F)C(F)(F)C(F)(F)C(F)(F)C(F)(F)C(F)(F)F", "R": "1H,1H,2H,2H-perfluorodecyl"}, "equation": "R–SH → RS* + H*", "notation": "* marks what is on the face, and a negative energy is downhill from the clean face and the gas. The H* is on one of the face's anions. A tilt is from the face's normal, and the thickness runs from the clean face's highest atom to each molecule's highest, both other than H, and is averaged over the cell's molecules. The change of work function is that of the vacuum level over the face, against that under the slab. It leaves out band bending.", "layers": [{"molecules_per_nm²": 2.91, "area_per_molecule_Å²": 34.4, "molecules_in_the_cell": 2, "k_points": "2×3", "energy_per_area_in_rev-vdW-DF2_eV_per_nm²": -8.7, "tilt_of_each_tail_degrees": [44, 45], "thickness_Å": 12.1, "gauche_bonds_within_the_cell's_tails": 0, "each_molecule's_bonds_to_the_face_Å": ["S–Ga 2.31, S–Ga 2.43", "S–Ga 2.26"], "packings_relaxed_with_the_potential": 391, "DFT's_other_packings_above_it_eV_per_molecule": [0.02, 0.02]}, {"molecules_per_nm²": 1.46, "area_per_molecule_Å²": 68.7, "molecules_in_the_cell": 1, "k_points": "2×3", "energy_per_area_in_rev-vdW-DF2_eV_per_nm²": -5.1, "tilt_of_each_tail_degrees": [72], "thickness_Å": 7.4, "gauche_bonds_within_the_cell's_tails": 0, "each_molecule's_bonds_to_the_face_Å": ["S–Ga 2.38, S–Ga 2.40"], "packings_relaxed_with_the_potential": 226, "DFT's_other_packings_above_it_eV_per_molecule": [0.03, 0.04]}], "between_the_densities": {"molecules_per_nm²_with_the_lowest_energy_per_molecule": {"rev-vdW-DF2": 1.46, "r²SCAN+rVV10": 1.46, "optB88-vdW": 1.46, "BEEF-vdW": 1.46}, "one_density_is_within_0.05_eV_of_the_lowest_in_every_method": true, "energy_of_each_added_molecule_eV": {"from 1.46 to 2.91 per nm²": {"rev-vdW-DF2": -2.5, "r²SCAN+rVV10": -2.8, "optB88-vdW": -3.1, "BEEF-vdW": -2.5}}, "note": "An added molecule's energy is a small difference between two layers, which magnifies their errors several times."}, "structure_of_one_layer": {"molecules_per_nm²": 2.91, "cell_Å": [[2.884, 11.854, 0.0], [-5.797, 0.0, 0.0], [0.0, 0.0, 42.0]], "atoms_Å": ["Ga -2.88 7.38 1.37 held", "Ga -0.05 4.48 1.37 held", "Ga 1.46 10.06 1.40 held", "Ga -4.38 1.80 1.40 held", "O -1.26 7.88 1.00 held", "O -1.66 3.98 1.00 held", "O 1.37 8.22 1.04 held", "O -4.30 3.64 1.04 held", "O -4.34 0.07 1.01 held", "O 1.42 11.79 1.01 held", "Ga -1.46 0.98 2.49 held", "Ga -1.47 10.88 2.49 held", "Ga -2.79 4.06 2.47 held", "Ga -0.13 7.80 2.47 held", "O 0.07 2.01 2.72 held", "O -2.99 9.85 2.72 held", "O -2.98 2.07 2.68 held", "O 0.05 9.79 2.68 held", "O 0.10 5.85 2.57 held", "O -3.03 6.01 2.57 held", "Ga -2.93 6.94 4.22", "Ga 0.01 4.92 4.19", "Ga 1.57 9.96 4.28", "Ga -4.48 1.88 4.29", "O -1.30 7.80 4.11", "O -1.61 4.08 4.07", "O 1.31 7.99 4.18", "O -4.23 3.88 4.12", "O -4.32 -0.04 4.16", "O -1.49 0.01 4.15", "Ga -1.50 1.03 5.71", "Ga -1.44 10.85 5.74", "Ga -2.80 4.00 5.55", "Ga -0.14 7.84 5.66", "O 0.10 1.94 5.79", "O -3.03 9.91 5.83", "O -3.04 2.07 5.66", "O 0.12 9.79 5.73", "O 0.08 5.94 5.71", "O -2.97 5.92 5.75", "Ga -2.92 6.87 7.37", "Ga -0.00 4.94 7.25", "Ga 1.56 9.99 7.35", "Ga -4.68 1.91 7.47", "O -1.31 7.75 7.26", "O -1.55 3.99 7.09", "O 1.38 7.97 7.38", "O -4.30 3.85 7.15", "O -1.41 11.88 7.31", "O -1.53 0.06 7.32", "Ga -1.60 1.12 8.89", "Ga -1.20 10.95 8.89", "Ga -2.85 4.04 8.43", "Ga -0.14 7.85 8.75", "O 0.02 1.88 8.99", "O -2.90 10.15 8.96", "O -3.07 2.28 8.79", "O 0.16 9.75 8.61", "O 0.17 5.87 8.86", "O -3.04 5.79 8.90", "S -2.79 -0.09 10.63", "C -3.77 1.20 11.51", "C -5.05 0.63 12.11", "C -4.85 -0.18 13.37", "F -4.31 0.63 14.35", "F -3.97 -1.22 13.17", "C -6.19 -0.80 13.91", "F -6.61 -1.72 12.97", "F -7.12 0.20 13.97", "C -6.11 -1.52 15.30", "F -5.22 -2.55 15.18", "F -5.63 -0.63 16.22", "C -7.47 -2.09 15.84", "F -7.93 -3.01 14.95", "F -8.37 -1.07 15.93", "C -7.36 -2.78 17.26", "F -6.49 -3.83 17.15", "F -6.86 -1.87 18.15", "C -8.72 -3.32 17.83", "F -9.59 -2.27 17.95", "F -9.23 -4.23 16.95", "C -8.60 -4.01 19.24", "F -8.14 -3.10 20.14", "F -7.73 -5.05 19.16", "C -9.95 -4.57 19.80", "F -10.47 -5.50 18.98", "F -9.69 -5.15 21.00", "F -10.85 -3.58 19.99", "H -4.03 1.98 10.78", "H -3.11 1.62 12.30", "H -5.59 0.01 11.37", "H -5.72 1.47 12.36", "S -0.78 8.14 10.90", "C -1.33 6.48 11.47", "C -2.31 6.65 12.62", "C -2.92 5.31 13.00", "F -1.94 4.36 13.19", "F -3.73 4.84 11.98", "C -3.79 5.40 14.30", "F -4.85 6.22 14.02", "F -3.03 6.00 15.27", "C -4.33 4.05 14.87", "F -5.09 3.46 13.90", "F -3.27 3.24 15.16", "C -5.21 4.20 16.17", "F -6.30 4.97 15.86", "F -4.47 4.85 17.12", "C -5.72 2.85 16.78", "F -6.47 2.21 15.83", "F -4.63 2.07 17.08", "C -6.59 3.00 18.08", "F -5.86 3.65 19.03", "F -7.69 3.75 17.78", "C -7.08 1.64 18.68", "F -6.01 0.85 18.96", "F -7.88 1.02 17.77", "C -7.91 1.77 20.01", "F -8.98 2.57 19.84", "F -8.34 0.53 20.35", "F -7.15 2.26 21.01", "H -0.44 5.91 11.79", "H -1.81 5.97 10.63", "H -3.14 7.32 12.34", "H -1.82 7.08 13.51", "H -2.93 9.44 9.64", "H -4.64 5.80 9.11"]}, "run_times": ["rev-vdW-DF2 relaxation of a molecule in VASP, with the learned potential PET-MAD-S choosing the steps, 2 runs (33 atoms): 560 to 885 s each on 32 vCPUs (AMD EPYC).", "single points of a molecule in VASP, in rev-vdW-DF2, optB88-vdW, BEEF-vdW (33 atoms): 979 s on 32 vCPUs (AMD EPYC).", "single points of a molecule in VASP, in r²SCAN+rVV10 (33 atoms): 434 s on 32 vCPUs (AMD EPYC).", "search over packings with the learned potential PET-MAD-S and D3, 6 runs (78 to 126 atoms): 316 to 930 s each on 32 vCPUs (AMD EPYC, Intel Xeon).", "rev-vdW-DF2 relaxation in VASP, with the learned potential PET-MAD-S choosing the steps, 9 runs (60 to 126 atoms): 527 to 2,002 s each on 32 vCPUs (AMD EPYC, Intel Xeon).", "single points in VASP, in rev-vdW-DF2, optB88-vdW, BEEF-vdW, 3 runs (60 to 126 atoms): 964 to 1,282 s each on 32 vCPUs (AMD EPYC, Intel Xeon).", "single points in VASP, in r²SCAN+rVV10, 3 runs (60 to 126 atoms): 4,881 to 5,512 s each on 32 vCPUs (AMD EPYC, Intel Xeon).", "single points in VASP, in rev-vdW-DF2, with spin, 2 runs (93 to 126 atoms): 568 to 1,358 s each on 32 vCPUs (AMD EPYC, Intel Xeon).", "search over packings with the learned potential PET-MAD-S and D3, 6 runs (69 to 93 atoms): 162 to 601 s each on 16 vCPUs (AMD EPYC, Intel Xeon)."]}